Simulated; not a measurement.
{"film": "amorphous In–Ga–Zn oxide (In:Ga:Zn = 5:1:6)", "defect": "one F in place of an O", "series": "F atoms in place of O in amorphous In–Ga–Zn oxide (In:Ga:Zn = 5:1:6), from site to site", "method": "Plane-wave PAW DFT in our DFT code, at the one k-point (¼, ¼, ¼) and at the film's own fixed lattice. r²SCAN found the structures, with the middle of a smooth cutoff at 330 eV in the searches and then at 540 eV. HSE06, DD-PBE0 and HISS are single points at those structures, at 510 eV. DD-PBE0 has 1/ε∞ = 0.256 of exact exchange, by the film's calculated ε∞, and HISS is a double range-separated hybrid. An even number of electrons was relaxed without spin, and then tested for a lower magnetic state in r²SCAN, but not in the hybrids. \"HSE06, relaxed\" is no single point, but has each structure converged again in HSE06. At each charge DFT relaxed starting structures about the site. Where a first round of those gave a form of the wanted sort, with an even number of electrons, a learned potential proposed more. The lowest form of that sort was taken, which needn't be the lowest in the cell. Where hops were searched, it then settled, step by step, into any lower minimum that it reaches with its charge kept, either over less than 0.2 eV or, if that minimum is no hop away, by a way no higher than its lowest hop. The film wasn't annealed about it. At +1 it's the ion F⁻ at the chosen O's site, or within 2.5 Å of it. At −1, r²SCAN searched for a form that traps two further electrons on metals, of which one lies within 4.2 Å of that site or of the ion. Where there is none, or the level (+1/−1) lies over the conduction edge, it's a shallow donor as far as this search shows, and any such trap is at most metastable. Its starts had the ion at or beside its site, so that form and level are for an ion that has had no time to diffuse away. Parting into a neutral vacancy and a distant ion is often lower, and is estimated apart, where both were calculated. That adds the vacancy's formation energy to that of the added ion that is its cell's lowest in r²SCAN, with no interaction or barrier. Charge 0 wasn't searched, since all three traps of one electron that we tested gave it to the band in a larger cell. A hop moves the defect by over 1.5 Å, or changes which anions are bonded to each other. It keeps its charge all the way, and in r²SCAN has a barrier back of at least 0.15 eV. Ways on which the charge leaves for a band weren't aimed at, and don't count. A move of under 2.5 Å counts only if the ion both loses a metal and gains one. Changing places with an O was hardly searched. A hop may only cross the void that it's in, and leaving that can take several times as much, so the lowest doesn't show how mobile it is. Its hops were aimed at places between the film's atoms. Most leave its own site vacant, though an O may move in. Those by way of a second vacancy, which may be far lower, weren't searched. A hop's barrier is r²SCAN's highest saddle over the start, with no zero-point energy or correction for images. Where it has several, those within 0.1 eV of that one were tested too, and some lower ones, as where its prefactor is large. Its rate adds the waiting time over any of them that lengthens the wait by a quarter or more in some method. An untested one may still be the slowest. A rate is along that one way, and counts no time in any minimum but the start. A hop's end may fall further. A single hop may be undone, so these aren't the activation energies of diffusion. Climbing-image nudged elastic bands (NEBs) ran towards the likeliest neighbouring minima. A saddle was sought at each hump, and any that converged was relaxed down both sides, until saddles, or NEBs with no hump, joined the two ends, or a few rounds had run. The lowest hops found are given, with each sort of end in turn. Rates are from harmonic transition-state theory with quantum modes and no thermal expansion, times Skodje and Truhlar's tunnelling factor for a parabolic barrier. A prefactor is one saddle's rate divided by exp(−barrier/kT), so it includes the zero-point energy, which the barrier leaves out. Every method's rate has r²SCAN's prefactor, in which any other mode within 15 cm⁻¹ of zero counts as 15. The modes are the whole cell's, at the lower cutoff. Structures and charges are r²SCAN's. A way that was still unjoined after a few rounds of NEBs was dropped, unless those put it under every joined hop, in which case more were run. In, Ga and Zn count as bonded to O, F or N within 2.65, 2.35 and 2.5 Å, and to Cl within 0.35 more. Two anions are bonded within 2.1 Å, or 2.3 with Cl. A metal's count of O leaves out an added O₂. Its bond to O is broken or made if it passes that length by 0.15 Å on both sides.", "film's_making": "The film is modelled by 7 cubic, periodic and stoichiometric cells of 162 atoms, with no surface and no hydrogen of their own. A learned potential cooled each from a melt, at 10 K/ps from 1,900 to 700 K, at no pressure. 1 more of this film's cells was dropped for beginning to crystallise. r²SCAN relaxed the cells to zero pressure, though a cube keeps a shear stress of about 1 GPa, and aged them: it put a vacancy (neutral, and +2) or a proton at each O, or a hydride beside each metal atom, relaxed, undid that and relaxed again, and kept any form that was over 0.04 eV lower with no O–O or metal–metal bond. A wider search can still find lower ones. A sputtered or ALD film isn't made so, and its structure may differ.", "known_errors": "At 14 sites of seven such defects in two compositions, r²SCAN's search was repeated with about twice the starts and paths. Two, of F and Cl in an O's place, found lower starts and hadn't ended. Of the others' 14 lowest barriers, eight stayed within 0.05 eV, and six fell, by 3 to 23%, so a lower hop is often missed. Converged again in cells four times as large, in r²SCAN at the lower cutoff, 13 barriers moved by 0.06 eV (root mean square; 4% of their mean), and one of them by about 20%. Another, which moves 26 atoms, didn't converge there. At the same structures, 94 r²SCAN barriers, none of them O₂'s, differed in VASP by 0.05 eV (root mean square; 4% of their mean), and the oxide ion's by 9%. Against the RPA at the same structures, 131 barriers of F, Cl, N₂ and the oxide ion differed by 8% in r²SCAN, 4% in HSE06, 5% in DD-PBE0 and 14% in HISS (root mean squares, over their mean of 1.3 eV). These defects' prefactors weren't tested, and nor was the harmonic approximation.", "lab_check": "We know of no measured barrier or rate that is surely this defect's, so these values are unchecked.", "cell": {"atoms": "In30 Ga6 Zn36 O90", "side_Å": 12.75, "film's_density_g/cm³": 6.14}, "site": "cell 4, site 151 (In2Ga), an O that was chosen at random, apart from its cell's others", "charges": [{"charge": "+1", "start": {"it_is": "a fluoride ion", "its_anions": [{"atom": "F", "its_metals_(and_how_many_O_each_has)": "Ga at 1.86 Å (3 O), In at 2.11 Å (4 O)", "Bader_charge_e": -0.77}]}, "search": "36 relaxations at neighbouring places, 22 NEBs and 30 saddles, some of which may be the same", "hops": [{"hop": "F moves to another place", "its_move_Å": 3.66, "its_metals": {"kept": "none", "lost": "InGa", "gained": "InZn2"}, "from_its_site_at_the_start_and_the_end_Å": [0.3, 3.8], "an_O_ends_within_1_Å_of_where_it_was": false, "saddles_on_the_way": 3, "film's_change": {"furthest_move": "F by 3.66 Å", "move_over_0.5_Å": "1 F, 10 O, 4 Zn, 3 In and 1 Ga", "bonds_broken": "3 In–O, 1 Ga–O and 5 Zn–O", "bonds_made": "8 In–O, 2 Ga–O and 4 Zn–O"}, "saddle": {"its_unstable_mode_moves_most": "F", "its_anions": [{"atom": "F", "its_metals_(and_how_many_O_each_has)": "Ga at 1.95 Å (4 O), Zn at 2.07 Å (4 O), Zn at 2.49 Å (4 O)", "Bader_charge_e": -0.81}], "atoms_within_3.5_Å_of_the_moving_F_xyz": "F 0.00 0.00 0.00; Ga 0.79 1.22 -1.31; Zn -1.40 -1.06 -1.11; O 2.10 1.26 0.10; O -1.85 -1.19 1.08; Zn 1.71 0.29 1.78; O -0.61 0.45 -2.38; In -1.64 0.67 2.14; O 0.22 0.42 2.89; O -0.89 -2.95 -0.94; In -0.71 -2.91 1.35; In 3.19 -0.44 -0.72; O 0.56 3.06 -1.12; O 2.06 0.42 -2.59", "imaginary_wavenumber_cm⁻¹": 130}, "end": {"it_is": "a fluoride ion", "its_anions": [{"atom": "F", "its_metals_(and_how_many_O_each_has)": "Zn at 2.24 Å (4 O), In at 2.27 Å (6 O), Zn at 2.29 Å (4 O)", "Bader_charge_e": -0.82}]}, "end_over_the_start_eV": {"r²SCAN": 1.2, "HSE06": 1.66, "DD-PBE0": 1.66, "HISS": 1.99, "HSE06, relaxed": 1.66}, "barrier_eV": {"r²SCAN": 1.78, "HSE06": 2.2, "DD-PBE0": 2.2, "HISS": 2.55, "HSE06, relaxed": 2.21}, "barrier's_range_across_methods": {"eV": 0.77, "percent_of_their_mean": 35}, "zero-point_change_eV": -0.07, "rates": {"100 °C": {"prefactor_THz": 26.0, "log10_of_the_rate_per_second": {"r²SCAN": -10.6, "HSE06": -16.2, "DD-PBE0": -16.3, "HISS": -21.0, "HSE06, relaxed": -16.4}, "range_in_decades": 10.4}, "250 °C": {"prefactor_THz": 20.0, "log10_of_the_rate_per_second": {"r²SCAN": -3.9, "HSE06": -7.9, "DD-PBE0": -7.9, "HISS": -11.3, "HSE06, relaxed": -8.0}, "range_in_decades": 7.4}, "400 °C": {"prefactor_THz": 17.0, "log10_of_the_rate_per_second": {"r²SCAN": -0.1, "HSE06": -3.2, "DD-PBE0": -3.2, "HISS": -5.9, "HSE06, relaxed": -3.3}, "range_in_decades": 5.8}}, "notes": ["Much of the cell rearranges on the way, so its barrier and prefactor may depend strongly on the cell's size."]}], "barriers_of_the_other_hops_that_were_found,_in_r²SCAN_at_the_lower_cutoff_eV": [1.95, 2.25, 2.87], "notes": ["While its hops were searched, it settled 0.17 eV under the first search's lowest form, in r²SCAN, and they start from there."]}], "note_on_the_runs": "A run of rough relaxations has up to four, with the time of all and the steps of the longest.", "run_times": ["rough r²SCAN relaxations of a search, in our DFT code, 10 runs (162 atoms): 303 to 1,274 s each on 4 vCPUs (AMD EPYC, Intel Xeon).", "rough r²SCAN bands, with their saddles and descents, in our DFT code, 22 runs (162 atoms): 188 to 3,320 s each on 4 vCPUs (AMD EPYC, Intel Xeon).", "r²SCAN saddle search and single point, in our DFT code (162 atoms): 245 s on 8 vCPUs (AMD EPYC).", "single points in HSE06, DD-PBE0, HISS, with the search for lower states, in our DFT code, 2 runs (162 atoms): 38 to 45 s each on one H100.", "HSE06 saddle search and single point, in our DFT code (162 atoms): 28 s on one H100.", "r²SCAN relaxation and single point, in our DFT code (162 atoms): 696 s on 8 vCPUs (Intel Xeon).", "HSE06 relaxation and single point, in our DFT code (162 atoms): 26 s on one H100.", "the whole cell's rough r²SCAN force constants, by finite differences, in our DFT code (162 atoms): 191 s on one H100.", "the whole cell's rough r²SCAN force constants, by finite differences, in our DFT code (162 atoms): 11,844 s on 4 vCPUs (AMD EPYC)."]}